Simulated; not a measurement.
{"capacitor": "A film of polar (Pca2₁) ZrO₂ (001), 8 cation planes thick, at the polar bulk's lattice, between Re(0001) electrodes", "model": "It's a periodic stack at 0 K, which starts as one domain with abrupt, coherent interfaces, though the search may move their outermost anions. One slab of the electrode joins the film's top to the next image's bottom, which shorts the capacitor. The cell's area is 26.7 Å², each plane has 2 of the film's cations, and the electrodes are strained onto it. Unless a change is named, the film starts stoichiometric, with each face ending in half of a plane of O, one for each outermost cation. Polarisation is counted from the cubic fluorite's, with every O kept between its two planes of cations.", "method": "Plane-wave PAW DFT in VASP 6.6.1 at 520 eV, with 6 irreducible k-points, Gaussian smearing of 0.15 eV and no spin. For each face the learned potential PET-MAD proposed structures, from a basin-hopping search of the registry and the outermost atoms' places, at one orientation of the electrode. Where it found several low ones, they were ranked by three DFT steps each, in a film of 6 cation planes whose middle was held as in the bulk. The whole stack's atoms and its third cell vector were then relaxed in r²SCAN+rVV10, with PET-MAD proposing the steps. Every other method is a single point on that structure. A barrier is the distance from the Fermi level to the film's band edge, extrapolated to its outermost cations along the straight line of the electrostatic potential at its middle's atoms, whose slope is the field. In a polar (001) fluorite that line is fitted with a tail from each face, which falls to 31% a plane, so its field is the one that the middle would have without the faces' distortions. r²SCAN+rVV10's edges are those of a crystal that repeats the film's middle, on a Γ-centred mesh and without spin–orbit coupling. Each other method's edges are those, moved by its difference from r²SCAN+rVV10 in the bulk. r²SCAN+rVV10, PBEsol, LDA and RPBE, whose gaps are too small, are each self-consistent in the whole stack, as is TASK, whose gap is wider. The values with HSE06's edges keep r²SCAN+rVV10's potential and Fermi level in the stack. Here HSE06 is also self-consistent in the whole stack, electrode included, on a coarser mesh of 2 irreducible k-points. Its difference from r²SCAN+rVV10 on that mesh is added to r²SCAN+rVV10's values on the usual one. A hybrid isn't reliable in metals, so neither HSE06 value is a reference for the other. As a second code, Quantum ESPRESSO 7.5 repeats PBEsol on the same structure and k-points, with PseudoDojo's norm-conserving pseudopotentials at 84 Ry.", "known_errors": "These ideal interfaces miss our marks against measured ones, which are rough, oxidised and full of defects. Our 52 barriers with HSE06's edges are a mean of 0.6 eV (28%) off, counting three that we couldn't calculate as wholly wrong, and their changes between electrodes 0.47 eV (94%), with 71% of signs right. In GaN the Fermi level always came out too near the valence band, by up to 1.2 eV. In our own tests, HSE06 in the whole stack differed from its edges alone by a mean of 0.15 eV, and by up to 0.7 (25%). An electrode twice as thick moved two stacks' barriers by up to 0.07 eV (3%), and Quantum ESPRESSO matched VASP's PBEsol barriers to a mean of 0.01 eV (under 1%). Faces of nearly the same energy can have very different barriers, and the search can miss a lower one. Between HfO₂, Hf₀.₅Zr₀.₅O₂ and ZrO₂ on one electrode, beyond the usual shift between those films, 30% of the barriers differed by over 0.25 eV (14% of their mean), and the worst by 2.5 eV, which can reverse the change on switching. So such a difference may come from the face that was found, and not from the film or electrode.", "numerical_checks": "The relaxation took 7 DFT points, and left a largest force of 0.015 eV/Å. With the faces' tails fitted, r²SCAN+rVV10's voltage across the film, as the top's barrier less the bottom's, is 0.90 V, where a plain line gives 0.59. A single point with spin ended with no moment over 0.05 µB. A finer k-mesh moves PBEsol's barriers by up to 0.006 eV (0.2% of its gap), and the voltage across the film from 0.833 to 0.826 V (by 1%).", "doubts": ["The electrode is strained by up to 6.0%."], "the_film's_bulk": {"lattice": "stress-free", "atoms_in_its_cell": 12, "that_cell's_r²SCAN+rVV10_edges_A": [5.269, 5.059, 5.081], "angles_deg": [90.0, 90.0, 90.0], "gaps_eV": {"r²SCAN+rVV10": 4.39, "PBEsol": 3.83, "LDA": 3.79, "RPBE": 3.93, "TASK": 5.1, "HSE06": 5.53}, "the_polar_phase's_r²SCAN+rVV10_polarisation_across_the_film_uC_per_cm2": 54.3, "its_PBEsol_optical_permittivity": 5.43}, "the_electrodes": {"crystal": "hcp Re", "face": "Re(0001)", "r²SCAN+rVV10_bulk_a_b_c_A": [2.756, 2.756, 4.456], "principal_strains_to_fit_the_film_percent": [6.0, -4.4], "atomic_planes": 6, "atoms_in_its_first_plane": {"Re": 4}}, "outcome_polarised_upwards": "It stays polar, with 114% of the bulk's polarisation across its middle.", "barriers_at_the_bottom_and_top_eV": {"HSE06's edges on r²SCAN+rVV10's line-up": {"for_electrons": [1.81, 2.71], "for_holes": [3.76, 2.87]}, "r²SCAN+rVV10": {"for_electrons": [1.4, 2.3], "for_holes": [3.04, 2.14]}, "PBEsol": {"for_electrons": [1.18, 2.01], "for_holes": [2.69, 1.86]}, "LDA": {"for_electrons": [1.15, 1.96], "for_holes": [2.69, 1.88]}, "RPBE": {"for_electrons": [1.22, 2.08], "for_holes": [2.75, 1.9]}, "TASK": {"for_electrons": [1.68, 2.66], "for_holes": [3.47, 2.48]}, "HSE06 in the whole stack": {"for_electrons": [1.81, 2.81], "for_holes": [3.77, 2.76]}, "PBEsol in Quantum ESPRESSO": {"for_electrons": [1.19, 2.02], "for_holes": [2.69, 1.86]}}, "upward_field_in_the_film_MV_per_cm": {"r²SCAN+rVV10": 5.1, "PBEsol": 4.7, "LDA": 4.6, "RPBE": 4.8, "TASK": 5.6, "HSE06 in the whole stack": 5.7, "PBEsol in Quantum ESPRESSO": 4.7}, "barriers_on_the_coarser_mesh_eV": {"r²SCAN+rVV10": {"for_electrons": [1.52, 2.34], "for_holes": [2.92, 2.1]}, "HSE06": {"for_electrons": [1.92, 2.85], "for_holes": [3.65, 2.73]}}, "run_times": ["search for an interface's structure with the learned potential PET-MAD, 2 runs (48 atoms): 232 to 334 s each on 32 vCPUs (AMD EPYC).", "first relaxation of a capacitor with the learned potential PET-MAD, 6 runs (60 to 72 atoms): 15 to 21 s each on 8 vCPUs (AMD EPYC, Intel Xeon).", "PBEsol single points of a capacitor, and of a crystal that repeats its film's middle, in Quantum ESPRESSO (72 atoms): 1,994 s on 32 vCPUs (AMD EPYC)."]}